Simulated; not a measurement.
{"formula": "HfNi6Ga", "space_group": "P4/mmm", "property": "plasma frequency and Fermi velocity", "method": {"name": "r²SCAN", "program": "The DFT code and BoltzTraP2 26.3.1", "known_error": "In our tests on 28 metals, its plasma frequencies missed the measured ones by 13% in the median and were mostly too high, most of all in the magnets Fe and FeSn, at 1.7 and 2.6 times the measured."}, "notes": ["BoltzTraP2 interpolated the bands from 216 irreducible k-points. The sums over the Fermi surface are at 300 K, without spin–orbit coupling. The plasma frequency is Drude's, unscreened. All electrons are taken to have one mean free path λ, which isn't calculated. Correlations that make electrons heavier are left out.", "These are the figures of the magnetic order that is given, and can change much with that order."], "caution": "The crystal's structure or ground state is in some doubt; see the notes after the results.", "values": {"plasma_frequency_eV": 2.89, "rms_fermi_velocity_1e5_m_per_s": 2.59, "resistivity_times_mean_free_path_1e-16_ohm_m2": 19.8, "lowest_plasma_frequency_eV": 2.78, "highest_plasma_frequency_eV": 2.94, "resistivity_times_mean_free_path_along_best_axis_1e-16_ohm_m2": 19.8, "resistivity_times_mean_free_path_along_worst_axis_1e-16_ohm_m2": 19.9, "spin_polarisation_of_current_percent": 8}, "structure": {"cell": {"a": 3.653, "c": 7.083}, "sites": [["Hf", "1a", 0, 0, 0], ["Ni", "1c", 0.5, 0.5, 0], ["Ni", "1d", 0.5, 0.5, 0.5], ["Ni", "4i", 0, 0.5, 0.2634], ["Ga", "1b", 0, 0, 0.5]], "relaxed_in": "r²SCAN", "starting_structure": "a guess, made by putting other elements into another crystal's structure, and relaxing or resizing it with learned potentials"}, "ground_state": {"method": "r²SCAN", "program": "dft", "energy_above_hull_meV_per_atom": 5, "magnetic_order": "ferromagnetic"}, "notes_on_the_results": {"notes": ["The plasma frequency is 2.94 eV in the ab plane and 2.78 along c, with a root mean square of 2.89.", "The resistivity times λ is 19.8 × 10⁻¹⁶ Ω m² in the ab plane and 19.9 along c, with a harmonic mean of 19.8.", "The mean plasma frequency is 2.13 eV for the majority spin and 1.95 eV for the minority spin, which add in squares. In these sums the two spins have 0.07 and 0.49 states per eV and atom, with root-mean-square velocities of 5.45 and 1.87 × 10⁵ m/s. With one relaxation time, the current's spin polarisation is 8%, in favour of the majority spin.", "The remaining notes are on the crystal's structure and ground state.", "DFT often gives a metal weak moments that the real one lacks, so this one's may not be real."]}, "run_times": {"this_property": ["r²SCAN single point with band energies, 3 runs (8 atoms, 968 k-points, spin-polarised): from 15 s (bands at 90 k-points) to 26 s (bands at 320 k-points) on 16 vCPUs (AMD EPYC), summing to 60 s.", "BoltzTraP2, band interpolation and Boltzmann transport, 2 runs (8 atoms, 16 bands): 7 s (90 irreducible k-points) and 8 s (216 irreducible k-points) on 4 vCPUs (AMD EPYC).", "Together these used 17 vCPU-minutes."]}}